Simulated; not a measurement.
{"formula": "BaLuHO2", "space_group": "P3_221", "property": "Bader charges", "method": {"name": "r²SCAN, with Bader's analysis of the density", "program": "our DFT code", "known_error": "In our tests on over 100 crystals, our DFT code's and VASP's mean charges of an element differed by 0.01 e in the median, and by about 0.3 e at most, in perchlorates, where our DFT code's match a calculation with all the electrons."}, "notes": ["A Bader charge is not an oxidation state: in a salt it's usually smaller, and in an alloy it also counts how the atoms share the space.", "Our own script averages the atoms' charges, and gives any maximum of the density on a bond between two like atoms of a non-metal or metalloid to those atoms.", "The remaining notes are on the crystal's structure and ground state.", "The gap in r²SCAN is typically 20 to 30% too narrow, by our tests."], "values": {"mean_charges_e": {"Ba": 1.53, "Lu": 2.07, "O": -1.44, "H": -0.71}, "mean_basin_volumes_Å3": {"Ba": 24.5, "Lu": 12.5, "O": 15.5, "H": 10.8}}, "structure": {"cell": {"a": 6.078, "c": 7.394}, "sites": [["Ba", "3a", 0.3386, 0, "2/3"], ["Lu", "3b", 0.3523, 0, "1/6"], ["O", "6c", 0.1242, 0.6354, 0.0335], ["H", "3a", 0.877, 0, "2/3"]], "relaxed_in": "r²SCAN", "starting_structure": "a guess, made by putting other elements into another crystal's structure, and relaxing or resizing it with learned potentials"}, "ground_state": {"method": "r²SCAN", "program": "our DFT code", "energy_above_hull_meV_per_atom": 0, "magnetic_order": "none"}, "run_times": {"this_property": ["Our DFT code, r²SCAN single point with Bader charges (15 atoms, 144 k-points): 33 s on 4 vCPUs (Intel Xeon)."]}}